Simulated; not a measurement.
{"formula": "Fr2KBiF6", "space_group": "Fm-3m", "property": "band gap", "method": {"name": "HSE06, without phonons or spin–orbit coupling, but for the values that name the coupling", "program": "dft", "known_error": "In our tests on 56 compounds of Tl, Pb or Bi, HSE06 without spin–orbit coupling missed the measured gap by 0.5 eV on average, and was usually too wide."}, "notes": ["HSE06's band edges were sought on its k-mesh, at points where the ground state's bands lie at or near their edges, and where its own levels pointed to a narrower gap. So a place that symmetry doesn't fix is usually taken from those bands, and is only rough.", "The change that spin–orbit coupling makes to the gap is from HSE06 made self-consistent with it.", "In our tests on 16 gaps under 4 eV, HSE06 with the coupling was 0.2 eV narrower than measured on average, and it can be 1 eV narrower in an ionic crystal.", "Coordinates of k are in the reciprocal axes of the conventional cell.", "The remaining notes are on the crystal's structure and ground state.", "Nearly all the compounds of Fr from which the hull is built are copies of like elements' compounds, so a missing competing phase is likelier than usual."], "values": {"band_gap_eV": 6.23, "gap_type": "indirect", "valence_top_at": "L", "conduction_bottom_at": "near k = (0.44, 0, 0)", "least_direct_gap_eV": 6.43, "least_direct_gap_at": "near k = (0.49, 0.01, 0.01)", "band_gap_with_spin_orbit_eV": 5.36, "least_direct_gap_with_spin_orbit_eV": 5.47}, "structure": {"cell": {"a": 9.65}, "sites": [["Fr", "8c", 0.25, 0.25, 0.25], ["K", "4a", 0, 0, 0], ["Bi", "4b", 0.5, 0.5, 0.5], ["F", "24e", 0.2657, 0, 0]], "relaxed_in": "r²SCAN", "starting_structure": "a guess, made by putting other elements into another crystal's structure, with its cell estimated from like compounds, by learned potentials and a fit to DFT's volumes"}, "ground_state": {"method": "r²SCAN", "program": "dft", "energy_above_hull_meV_per_atom": 0, "band_gap_eV": 5.38, "band_gap_with_spin_orbit_eV": 4.48, "magnetic_order": "none"}, "run_times": {"this_property": ["HSE06 single point with band energies, 2 runs (10 atoms): 8 s (16 k-points, bands at 3 k-points) and 16 s (3×3×3 k-mesh, bands at 5 k-points) on 16 vCPUs (Intel Xeon).", "HSE06+SOC single point with band energies (10 atoms, 16 k-points, bands at 3 k-points): 2.9 min on 32 vCPUs (Intel Xeon).", "Together these used 1.7 vCPU-hours."]}}